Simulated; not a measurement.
{"formula": "Fr2LiLaI6", "space_group": "Fm-3m", "property": "orbital make-up of the electronic states", "method": {"name": "r²SCAN+rVV10, with Löwdin's projections of the states", "program": "our DFT code", "known_error": "In our tests on 61 crystals, our DFT code and VASP agreed within 0.05 eV on a centre and 1 point on a share nine times in ten, but another choice of orbitals often changes a share by 10 to 60% of itself, and typically moves a centre by 0.1 eV, or by 0.3 for an early metal's d and 0.7 for a metal's p."}, "notes": ["Our DFT code projects the states on free atoms' orbitals, made orthogonal by Löwdin's method, and our own script averages over energy, so counts and shares are approximate.", "A shell's centre is the mean energy of the middle 80% of its filled states, over all its element's atoms, and its marks are the means around their 10% and 90% points. Its count includes its share of the bonds, so a formally empty shell has one too.", "Energies are from the valence-band top, and states are counted down to −12 eV, or −17 for La 5d and I 5p. A shell may have gaps between its marks, so its centre is a mean and needn't be a level. Weight in a distant band can pull a mark far out, and the centre too.", "The shares of the highest filled and the lowest empty state are means over any states that are degenerate with them. Those within 0.3 eV can differ, since a flatter band nearby can outweigh that state.", "The rest of the states lies in shells that aren't named, such as most elements' outer s, or in no orbital, as between the atoms. Most metals' empty p shells aren't projected on, so their neighbours' counts and shares take in part of that weight.", "The d shell of La is wide enough to take in part of the neighbours' states, so its weight in the filled states can be too high.", "The f shell of La is empty in the free atom, so its count is mixed in from other states, and its weight in the filled states depends much on the projection.", "r²SCAN puts the empty f levels of La too low, so their share of the lowest empty states can be too high.", "These states are calculated without spin–orbit coupling, which would split I 5p.", "The remaining notes are on the crystal's structure and ground state.", "Nearly all the compounds of Fr from which the hull is built are copies of like elements' compounds, so a missing competing phase is likelier than usual.", "The gap of a halide in r²SCAN+rVV10 is typically 25 to 35% too narrow, by our tests.", "With spin–orbit coupling a gap in r²SCAN+rVV10 is usually too narrow, so it needn't be nearer the real one than the gap without."], "values": {"filled_shells": {"La 5d": {"electrons_per_atom": 1.8, "centre_eV": null, "lower_mark_eV": null, "upper_mark_eV": -1.0}, "La 4f": {"electrons_per_atom": 0.2, "centre_eV": -0.75, "lower_mark_eV": -2.8, "upper_mark_eV": -0.3}, "I 5p": {"electrons_per_atom": 5.5, "centre_eV": -1.18, "lower_mark_eV": -2.3, "upper_mark_eV": -0.3}}, "shares_within_0.3_eV_of_the_valence_band_top_percent": {"I 5p": 99, "the rest": 1}, "shares_within_0.3_eV_of_the_conduction_band_bottom_percent": {"La 4f": 88, "La 5d": 7, "I 5p": 2, "the rest": 2}, "shares_of_the_highest_filled_state_percent": {"I 5p": 100}, "shares_of_the_lowest_empty_state_percent": {"La 4f": 97, "the rest": 3}}, "structure": {"cell": {"a": 12.121}, "sites": [["Fr", "8c", 0.25, 0.25, 0.25], ["Li", "4a", 0, 0, 0], ["La", "4b", 0.5, 0.5, 0.5], ["I", "24e", 0.2421, 0, 0]], "relaxed_in": "r²SCAN+rVV10", "starting_structure": "a guess, made by putting other elements into another crystal's structure, with its cell estimated from like compounds, by learned potentials and a fit to DFT's volumes"}, "ground_state": {"method": "r²SCAN+rVV10", "program": "our DFT code", "energy_above_hull_meV_per_atom": 3, "magnetic_order": "none"}, "notes_on_the_results": {"notes": ["Part of La 5d lies far down, among the s bands, which pull its lower mark down to −10.3 eV, and can pull its centre too, which comes out at −2.44 eV, so neither is given as a value."]}, "run_times": {"this_property": ["Our DFT code, r²SCAN+rVV10 single point with density of states (10 atoms, 4×4×4 k-mesh, 8×8×8 k-mesh for the density of states): 37 s on 16 vCPUs (Intel Xeon)."]}}